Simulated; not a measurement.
{"material": "I4/mmm Bi₂O₂Se(103) on F-43m ZnTe(110)", "family": "junctions of semiconductors and insulators", "design": {"substrate": "ZnTe", "film": "Bi2O2Se", "fit": 1}, "method": "One abrupt interface between two stoichiometric slabs in vacuum, at 0 K, with the film strained to the substrate. Indices are on the axes of each space group's standard setting. Each crystal was relaxed beforehand in r²SCAN+rVV10 in VASP. The learned potential PET-MAD ranked its faces and endings, and with D3 chose the arrangement, and but for magnetic metals and some other magnets set the film's thinning and inner displacements and each slab's far face, which DFT holds as they are. r²SCAN+rVV10 in our DFT code (PAW, 480 eV, dipole correction) relaxed up to 6 Å on each side of the interface, and the same atoms of each slab alone, for up to three pairs of endings. The values are those of the pair with the highest work of separation less the cost of its two cuts, which is the potential's less what the bare slabs gain in DFT. Band edges are those of the unstrained bulk crystals in HSE06, plus any spin–orbit shift, lined up by the atoms' potentials in each slab's middle, and followed to the interface along any field there. The spin–orbit shifts of Bi₂O₂Se are HSE06's own, on that build. They're how far the whole zone's edges move, against the mean potential, when the coupling is turned on. The spin–orbit shifts of ZnTe are from r²SCAN in VASP.", "check_against_measurements": {"summary": "The valence offsets were compared with published measurements on 103 pairs, whatever face was measured, and the conduction offsets on 40, many of them derived from measured gaps. They were 0.91 and 0.93 eV off (root mean square). Half of the valence offsets were within 0.38 eV, but 19 missed by over 1 eV, and the worst by 3.9 eV. Sorted afterwards, those with a face that is said to be made neutral by a partly filled plane, or with a warning of a field, did no better than predicting no change, and those with a gap of over 6 eV were about 1.2 eV off. The work and the dipole are unchecked. About a fifth of the library was added after this comparison: most of its magnets, ordered alloys and semimetals, every crystal of over 24 atoms, and those with Pr, Nd or a noble gas.", "properties": {"valence offset": {"bar": "missed, with a mean error in a change of 0.92 eV, against a bar of 0.35 and 1.76 for predicting no change", "least_change_taken_as_resolved": "0.95 eV"}, "conduction offset": {"bar": "missed, with a mean error in a change of 0.70 eV, against a bar of 0.35 and 1.42 for predicting no change", "least_change_taken_as_resolved": "0.95 eV"}}}, "known_limit": "Our DFT code often warns that a k-mesh, which is shifted off Γ, lacks the crystal's symmetry. For 107 bulk crystals with that warning, the HSE06 gaps were within 0.1 eV of VASP's. Its effect on the slabs is untested.", "warnings": ["Nothing tests how far the two crystals would react in time, or whether this interface could be grown. Other faces, endings or oxygen contents can give very different values."], "caution": "Some of these results are doubtful; see the notes after them.", "substrate": {"formula": "ZnTe", "space_group": "F-43m", "lattice_lengths_A": [6.085, 6.085, 6.085], "face": "(110)", "cells_in_the_ending": 1, "outer_planes_before_relaxing": "ZnTe, ZnTe at 2.2 Å", "on_the_relaxed_bare_face": "each element's outermost atom lies at a depth of 0.0 Å for Te and 0.7 Å for Zn", "hse06_gap_eV": 2.03, "r2scan_rvv10_gap_without_spin_orbit_coupling_eV": 1.83, "spin_orbit_coupling_included": true, "bare_ionisation_energy_eV": 5.37, "bare_electron_affinity_eV": 3.34}, "film": {"formula": "Bi2O2Se", "space_group": "I4/mmm", "lattice_lengths_A": [3.884, 3.884, 12.224], "face": "(103)", "cells_in_the_ending": 1, "outer_planes_before_relaxing": "O, BiSe at 0.6 Å, Bi at 0.9 Å, O at 1.4 Å", "on_the_relaxed_bare_face": "each element's outermost atom lies at a depth of 0.0 Å for O, 0.5 Å for Bi and 0.8 Å for Se", "note": "The lattice lengths are the unstrained crystal's, and the bare levels the strained film's.", "hse06_gap_eV": 0.86, "r2scan_rvv10_gap_without_spin_orbit_coupling_eV": 0.85, "spin_orbit_coupling_included": true, "bare_ionisation_energy_eV": 5.37, "bare_electron_affinity_eV": 4.51}, "fit": "3 cells of Bi₂O₂Se(103) on 4 of ZnTe(110), with [33-1] along [1-1-1], in 104.7 Å² and 192 atoms; the film is strained by +4.4% and +1.9% in the plane and −2.6% along its normal", "values": {"valence_offset_eV": null, "conduction_offset_eV": null, "work_of_separation_J_per_m2": 0.54, "shortest_distance_across_A": 1.94, "interface_dipole_eV": null, "alignment": null}, "standard_errors": {}, "definitions": {"valence_offset_eV": "The film's valence edge less the substrate's.", "conduction_offset_eV": "The film's conduction edge less the substrate's.", "work_of_separation_J_per_m2": "The energy to part the interface into two relaxed slabs, with the film still strained.", "shortest_distance_across_A": "The shortest distance between an atom of the substrate and one of the film.", "interface_dipole_eV": "How far joining raises the film's levels against the substrate's, from where a common vacuum level puts them."}, "search": ["the learned potential PET-MAD, with D3's dispersion, relaxed 32 placings, and has a work of separation of 0.58 J/m² for this one", "ZnTe ends, before relaxing and in one cell of its face, in ZnTe, ZnTe at 2.2 Å", "Bi₂O₂Se ends, before relaxing and in one cell of its face, in O, BiSe at 0.6 Å, Bi at 0.9 Å, O at 1.4 Å"], "other_endings": [], "bonding": "shortest distance across 1.94 Å (O–Zn, the film's atom first); contacts within 1.17 times their covalent radii and 0.7 Å of both atoms' shortest: O–Zn 1.9 per nm² at 1.94–2.02 Å, Se–Zn 1.9 per nm² at 2.51–2.57 Å, Bi–Te 3.8 per nm² at 3.08–3.34 Å", "structure": {"cell_A": [[8.606, 6.085, 0.0], [-8.606, 6.085, 0.0], [0.0, 0.0, 53.76]], "symbols": "Zn Te Zn Te Zn Te Zn Te Zn Te Zn Te Zn Te Zn Te Zn Te Zn Te Zn Te Zn Te Zn Te Zn Te Zn Te Zn Te Zn Te Zn Te Zn Te Zn Te Zn Te Zn Te Zn Te Zn Te Zn Te Zn Te Zn Te Zn Te Zn Te Zn Te Zn Te Zn Te Zn Te Zn Te Zn Te Zn Te O Bi Se Bi O O Bi Se Bi O O Bi Se Bi O O Bi Se Bi O O Bi Se Bi O O Bi Se Bi O O Bi Se Bi O O Bi Se Bi O O Bi Se Bi O O Bi Se Bi O O Bi Se Bi O O Bi Se Bi O O Bi Se Bi O O Bi Se Bi O O Bi Se Bi O O Bi Se Bi O O Bi Se Bi O O Bi Se Bi O O Bi Se Bi O O Bi Se Bi O O Bi Se Bi O O Bi Se Bi O O Bi Se Bi O O Bi Se Bi O", "substrate_atoms": 72, "positions_from_the_learned_potential_A": [[-4.31, 5.62, 7.65], [-2.15, 10.49, 6.92], [-2.15, 9.14, 9.19], [-4.31, 7.61, 9.29], [4.3, 6.07, 11.44], [-2.15, 10.63, 11.39], [-2.15, 9.13, 13.56], [-4.3, 7.61, 13.56], [-4.3, 6.09, 15.71], [-2.15, 10.65, 15.71], [-2.15, 9.13, 17.86], [-4.3, 7.61, 17.86], [-4.29, 6.11, 20.04], [6.45, 4.59, 19.97], [-2.08, 9.17, 22.13], [-4.22, 7.65, 22.16], [-4.28, 6.19, 24.37], [6.66, 4.79, 24.13], [-0.01, 11.7, 7.65], [2.15, 4.4, 6.92], [2.15, 3.06, 9.19], [-0.0, 1.53, 9.29], [0.0, 6.07, 11.44], [2.15, 4.55, 11.39], [2.15, 3.04, 13.56], [0.0, 1.52, 13.56], [0.0, 0.0, 15.71], [2.15, 4.56, 15.71], [2.15, 3.04, 17.86], [-0.0, 1.52, 17.86], [0.02, 12.12, 19.99], [2.16, 4.61, 19.95], [2.2, 3.01, 22.0], [-0.0, 1.6, 22.02], [0.24, 0.35, 24.27], [2.09, 4.24, 24.26], [-0.01, 5.62, 7.65], [2.15, 10.49, 6.92], [2.15, 9.14, 9.19], [-0.0, 7.61, 9.29], [0.0, 12.16, 11.44], [2.15, 10.63, 11.39], [2.15, 9.13, 13.56], [0.0, 7.61, 13.56], [0.0, 6.09, 15.71], [2.15, 10.65, 15.71], [2.15, 9.13, 17.86], [0.0, 7.61, 17.86], [-0.01, 6.1, 20.03], [-6.42, 4.55, 20.03], [2.16, 9.14, 22.23], [0.03, 7.6, 22.19], [0.01, 5.8, 24.09], [-6.42, 4.7, 24.29], [4.3, 5.62, 7.65], [-2.15, 4.4, 6.92], [-2.15, 3.06, 9.19], [4.3, 7.61, 9.29], [-4.3, 6.07, 11.44], [-2.15, 4.55, 11.39], [-2.15, 3.04, 13.56], [4.3, 7.61, 13.56], [4.3, 6.09, 15.71], [-2.15, 4.56, 15.71], [-2.15, 3.04, 17.86], [4.3, 7.61, 17.86], [4.3, 6.14, 20.08], [-2.16, 4.57, 19.97], [-2.27, 2.93, 22.03], [4.22, 7.5, 22.34], [4.23, 5.68, 24.47], [-2.24, 4.44, 24.14], [-2.75, 7.41, 46.84], [-0.6, 7.38, 46.33], [2.02, 5.54, 46.07], [-3.64, 5.08, 46.02], [-1.43, 5.4, 45.58], [-0.23, 7.48, 44.16], [2.07, 7.36, 43.84], [-3.77, 7.77, 43.55], [-1.0, 5.36, 43.22], [1.17, 5.5, 42.8], [2.55, 7.54, 41.43], [-3.82, 5.51, 40.97], [-1.05, 7.56, 40.77], [1.69, 5.49, 40.57], [3.94, 5.51, 40.11], [-3.32, 5.51, 38.69], [-1.09, 5.51, 38.24], [1.68, 7.56, 38.03], [-4.18, 7.51, 37.83], [-1.94, 7.54, 37.37], [-0.59, 5.51, 35.95], [1.65, 5.51, 35.5], [-4.19, 5.53, 35.29], [-1.45, 7.51, 35.09], [0.8, 7.54, 34.64], [2.14, 5.51, 33.22], [-4.23, 7.53, 32.76], [-1.46, 5.53, 32.55], [1.28, 7.51, 32.35], [3.53, 7.54, 31.9], [-3.79, 7.56, 30.46], [-1.56, 7.56, 30.2], [1.26, 5.47, 29.76], [3.91, 7.65, 29.59], [-2.35, 5.47, 29.33], [-1.09, 7.52, 28.01], [0.99, 7.54, 27.32], [4.19, 5.75, 27.01], [-1.98, 5.61, 27.02], [-0.07, 6.32, 25.96], [5.85, 5.38, 46.84], [-0.6, 11.44, 46.33], [2.02, 9.59, 46.07], [-3.64, 9.14, 46.02], [-1.43, 9.46, 45.58], [-0.23, 11.53, 44.16], [-6.54, 5.33, 43.84], [4.83, 5.74, 43.55], [-1.0, 9.42, 43.22], [1.17, 9.56, 42.8], [-6.05, 5.51, 41.43], [4.79, 3.48, 40.97], [7.56, 5.53, 40.77], [1.69, 9.54, 40.57], [-4.67, 3.48, 40.11], [-3.32, 9.57, 38.69], [-1.09, 9.56, 38.24], [-6.93, 5.53, 38.03], [4.43, 5.49, 37.83], [6.67, 5.51, 37.37], [-0.59, 9.57, 35.95], [1.65, 9.56, 35.5], [4.41, 3.5, 35.29], [7.16, 5.49, 35.09], [0.8, 11.59, 34.64], [2.14, 9.57, 33.22], [4.38, 5.51, 32.76], [-1.46, 9.59, 32.55], [-7.32, 5.49, 32.35], [-5.08, 5.51, 31.9], [4.82, 5.5, 30.48], [7.05, 5.53, 30.01], [1.36, 9.61, 29.85], [-4.58, 5.41, 29.64], [-2.41, 9.6, 29.3], [7.55, 5.43, 27.78], [1.07, 11.31, 27.28], [-4.39, 3.39, 27.28], [-2.02, 9.59, 26.95], [0.18, 9.42, 26.59], [-2.75, 3.35, 46.84], [-0.6, 3.32, 46.33], [2.02, 1.48, 46.07], [4.97, 7.11, 46.02], [-1.43, 1.35, 45.58], [-0.23, 3.42, 44.16], [2.07, 3.3, 43.84], [-3.77, 3.71, 43.55], [-1.0, 1.3, 43.22], [1.17, 1.44, 42.8], [2.55, 3.48, 41.43], [4.79, 7.53, 40.97], [-1.05, 3.5, 40.77], [1.69, 1.43, 40.57], [-4.67, 7.54, 40.11], [5.28, 7.54, 38.69], [-1.09, 1.45, 38.24], [1.68, 3.5, 38.03], [-4.18, 3.46, 37.83], [-1.94, 3.48, 37.37], [-0.59, 1.45, 35.95], [1.65, 1.45, 35.5], [4.41, 7.56, 35.29], [-1.45, 3.46, 35.09], [0.8, 3.48, 34.64], [-6.47, 7.54, 33.22], [-4.23, 3.48, 32.76], [-1.46, 1.48, 32.55], [1.28, 3.46, 32.35], [3.53, 3.48, 31.9], [-3.74, 3.47, 30.53], [-1.43, 3.49, 30.01], [1.3, 1.43, 29.61], [3.99, 3.56, 29.69], [6.22, 7.55, 29.14], [-0.89, 3.41, 27.7], [1.14, 2.85, 27.13], [-4.28, 7.33, 26.58], [6.28, 7.67, 26.91], [0.4, 1.11, 26.11]], "relaxed_positions_A": [[-4.31, 5.62, 7.65], [-2.15, 10.49, 6.92], [-2.15, 9.14, 9.19], [-4.31, 7.61, 9.29], [4.3, 6.07, 11.44], [-2.15, 10.63, 11.39], [-2.15, 9.13, 13.56], [-4.3, 7.61, 13.56], [-4.3, 6.09, 15.71], [-2.15, 10.65, 15.71], [-2.15, 9.13, 17.86], [-4.3, 7.61, 17.86], [-4.3, 6.12, 20.04], [6.44, 4.59, 19.98], [-2.1, 9.17, 22.12], [-4.24, 7.65, 22.18], [-4.27, 6.15, 24.37], [6.66, 4.83, 24.13], [-0.01, 11.7, 7.65], [2.15, 4.4, 6.92], [2.15, 3.06, 9.19], [-0.0, 1.53, 9.29], [0.0, 6.07, 11.44], [2.15, 4.55, 11.39], [2.15, 3.04, 13.56], [0.0, 1.52, 13.56], [0.0, 0.0, 15.71], [2.15, 4.56, 15.71], [2.15, 3.04, 17.86], [0.0, 1.52, 17.86], [0.01, 12.13, 19.99], [2.16, 4.61, 19.96], [2.2, 3.02, 22.01], [-0.02, 1.62, 22.02], [0.27, 0.4, 24.27], [2.07, 4.25, 24.28], [-0.01, 5.62, 7.65], [2.15, 10.49, 6.92], [2.15, 9.14, 9.19], [-0.0, 7.61, 9.29], [0.0, 12.16, 11.44], [2.15, 10.63, 11.39], [2.15, 9.13, 13.56], [0.0, 7.61, 13.56], [0.0, 6.09, 15.71], [2.15, 10.65, 15.71], [2.15, 9.13, 17.86], [0.0, 7.61, 17.86], [-0.01, 6.1, 20.03], [-6.43, 4.56, 20.03], [2.14, 9.15, 22.21], [0.01, 7.61, 22.19], [-0.02, 5.8, 24.07], [-6.43, 4.7, 24.3], [4.3, 5.62, 7.65], [-2.15, 4.4, 6.92], [-2.15, 3.06, 9.19], [4.3, 7.61, 9.29], [-4.3, 6.07, 11.44], [-2.15, 4.55, 11.39], [-2.15, 3.04, 13.56], [4.3, 7.61, 13.56], [4.3, 6.09, 15.71], [-2.15, 4.56, 15.71], [-2.15, 3.04, 17.86], [4.3, 7.61, 17.86], [4.29, 6.14, 20.07], [-2.17, 4.58, 19.98], [-2.3, 2.93, 22.0], [4.19, 7.5, 22.35], [4.22, 5.67, 24.48], [-2.24, 4.39, 24.16], [-2.72, 7.39, 46.86], [-0.57, 7.36, 46.36], [2.05, 5.52, 46.1], [-3.61, 5.06, 46.04], [-1.4, 5.39, 45.6], [-0.2, 7.46, 44.19], [2.1, 7.34, 43.86], [-3.74, 7.75, 43.57], [-0.96, 5.34, 43.24], [1.2, 5.48, 42.82], [2.58, 7.52, 41.45], [-3.79, 5.49, 41.0], [-1.02, 7.55, 40.79], [1.72, 5.47, 40.59], [3.97, 5.49, 40.13], [-3.29, 5.5, 38.71], [-1.06, 5.49, 38.26], [1.71, 7.55, 38.05], [-4.15, 7.5, 37.85], [-1.91, 7.52, 37.4], [-0.56, 5.5, 35.98], [1.68, 5.49, 35.52], [-4.16, 5.52, 35.32], [-1.42, 7.5, 35.12], [0.83, 7.52, 34.66], [2.17, 5.5, 33.24], [-4.2, 7.52, 32.78], [-1.43, 5.52, 32.58], [1.31, 7.5, 32.38], [3.56, 7.52, 31.92], [-3.77, 7.55, 30.5], [-1.56, 7.56, 30.19], [1.29, 5.4, 29.8], [3.93, 7.66, 29.59], [-2.35, 5.47, 29.35], [-1.08, 7.5, 28.04], [0.95, 7.55, 27.29], [4.25, 5.68, 27.05], [-1.99, 5.63, 27.0], [-0.14, 6.42, 25.9], [5.88, 5.36, 46.86], [-0.57, 11.42, 46.36], [2.05, 9.58, 46.1], [-3.61, 9.12, 46.04], [-1.4, 9.44, 45.6], [-0.2, 11.52, 44.19], [-6.51, 5.31, 43.86], [4.86, 5.72, 43.57], [-0.96, 9.4, 43.24], [1.2, 9.54, 42.82], [-6.02, 5.5, 41.45], [4.82, 3.46, 41.0], [7.59, 5.52, 40.79], [1.72, 9.53, 40.59], [-4.64, 3.46, 40.13], [-3.29, 9.55, 38.71], [-1.06, 9.55, 38.26], [-6.89, 5.52, 38.05], [4.46, 5.47, 37.85], [6.7, 5.49, 37.4], [-0.56, 9.55, 35.98], [1.68, 9.55, 35.52], [4.44, 3.49, 35.32], [7.19, 5.47, 35.12], [0.83, 11.58, 34.66], [2.17, 9.55, 33.24], [4.41, 5.49, 32.78], [-1.43, 9.57, 32.58], [-7.29, 5.47, 32.38], [-5.05, 5.49, 31.92], [4.85, 5.48, 30.52], [7.05, 5.51, 30.01], [1.39, 9.58, 29.88], [-4.57, 5.4, 29.66], [-2.39, 9.59, 29.32], [7.55, 5.45, 27.77], [1.08, 11.31, 27.27], [-4.37, 3.37, 27.29], [-2.06, 9.64, 26.92], [0.17, 9.43, 26.59], [-2.72, 3.33, 46.86], [-0.57, 3.31, 46.36], [2.05, 1.46, 46.1], [5.0, 7.09, 46.04], [-1.4, 1.33, 45.6], [-0.2, 3.4, 44.19], [2.1, 3.28, 43.86], [-3.74, 3.7, 43.57], [-0.96, 1.29, 43.24], [1.2, 1.43, 42.82], [2.58, 3.47, 41.45], [4.82, 7.52, 41.0], [-1.02, 3.49, 40.79], [1.72, 1.41, 40.59], [-4.64, 7.52, 40.13], [5.31, 7.52, 38.71], [-1.06, 1.43, 38.26], [1.71, 3.49, 38.05], [-4.15, 3.44, 37.85], [-1.91, 3.46, 37.4], [-0.56, 1.44, 35.98], [1.68, 1.43, 35.52], [4.44, 7.55, 35.32], [-1.42, 3.44, 35.12], [0.83, 3.46, 34.66], [-6.43, 7.52, 33.24], [-4.2, 3.46, 32.78], [-1.43, 1.46, 32.58], [1.31, 3.44, 32.38], [3.56, 3.46, 31.92], [-3.73, 3.46, 30.55], [-1.43, 3.5, 30.0], [1.32, 1.4, 29.67], [4.0, 3.56, 29.72], [6.23, 7.53, 29.15], [-0.87, 3.36, 27.71], [1.18, 2.85, 27.19], [-4.28, 7.31, 26.6], [6.34, 7.65, 26.93], [0.44, 1.13, 26.14]], "largest_force_eV_per_A": 0.037}, "notes_on_the_results": {"warnings": ["The joined cell has rearranged, moving an atom of O in Bi₂O₂Se by 1.2 Å, and another search could end elsewhere.", "The comparison with measurements had no search of the whole zone, and took every spin–orbit shift from r²SCAN, so it doesn't test how the edges of Bi₂O₂Se are found here."], "why_null": "Values of valence_offset_eV, conduction_offset_eV, interface_dipole_eV and alignment that aren't known to be sound are left out."}, "run_times": ["structure search with the learned potential PET-MAD and D3 (192 atoms): 395 s on 16 vCPUs (AMD EPYC).", "r²SCAN+rVV10 potentials and edges of a bulk crystal in our DFT code, 2 runs (2 to 5 atoms): 4 to 5 s each on 16 vCPUs (AMD EPYC).", "HSE06 band edges of a bulk crystal in our DFT code, 2 runs (2 to 5 atoms): 6 to 26 s each on 16 vCPUs (AMD EPYC, Intel Xeon).", "r²SCAN+rVV10 relaxation of a slab in our DFT code, 3 runs (72 to 192 atoms): 73 to 789 s each on 16 vCPUs (Intel Xeon).", "r²SCAN+rVV10 single point of a slab in our DFT code, 3 runs (72 to 192 atoms): 49 to 302 s each on 16 vCPUs (Intel Xeon).", "HSE06 band edges of ZnTe, at listed points and over the zone, in our DFT code (2 atoms): 11 s on 16 vCPUs (Intel Xeon).", "HSE06 band edges of Bi₂O₂Se, at listed points and over the zone, in our DFT code (5 atoms): 14 s on 16 vCPUs (AMD EPYC).", "HSE06 band edges of Bi₂O₂Se over the zone, without and with spin–orbit coupling, each started from r²SCAN, in our DFT code (5 atoms): 34 s on 16 vCPUs (Intel Xeon)."]}